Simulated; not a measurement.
{"formula": "Y4GaSn3", "space_group": "Pmm2", "property": "orbital make-up of the electronic states", "method": {"name": "r²SCAN, with Löwdin's projections of the states", "program": "our DFT code", "known_error": "In our tests on 61 crystals, our DFT code and VASP agreed within 0.05 eV on a centre and 1 point on a share nine times in ten, but another choice of orbitals often changes a share by 10 to 60% of itself, and typically moves a centre by 0.1 eV, or by 0.3 for an early metal's d and 0.7 for a metal's p."}, "notes": ["Our DFT code projects the states on free atoms' orbitals, made orthogonal by Löwdin's method, and our own script averages over energy, so counts and shares are approximate.", "A shell's centre is the mean energy of the middle 80% of its filled states, over all its element's atoms, and its marks are the means around their 10% and 90% points. Its count includes its share of the bonds, so a formally empty shell has one too.", "Energies are from the Fermi level, and states are counted down to −17 eV. A shell may have gaps between its marks, so its centre is a mean and needn't be a level. Weight in a distant band can pull a mark far out, and the centre too.", "Densities of states are of both spins, and are converged to about 5%, except beside narrow peaks and in dips. Those at the Fermi level are averaged over about 0.1 eV, so beside a steep edge they take in its tail.", "The rest of the states lies in shells that aren't named, such as most elements' outer s, or in no orbital, as between the atoms. Most metals' empty p shells aren't projected on, so their neighbours' counts and shares take in part of that weight.", "The d shell of Y is wide enough to take in part of the neighbours' states, so its weight in the filled states and at the Fermi level can be too high.", "These states are calculated without spin–orbit coupling, which would split Sn 5p."], "values": {"filled_shells": {"Y 4d": {"electrons_per_atom": 2.1, "centre_eV": -1.81, "lower_mark_eV": -6.1, "upper_mark_eV": -0.2}, "Ga 4s": {"electrons_per_atom": 1.2, "centre_eV": -6.15, "lower_mark_eV": -8.7, "upper_mark_eV": -3.1}, "Ga 4p": {"electrons_per_atom": 2.4, "centre_eV": -2.01, "lower_mark_eV": -5.8, "upper_mark_eV": -0.6}, "Sn 5s": {"electrons_per_atom": 1.3, "centre_eV": -7.72, "lower_mark_eV": -9.4, "upper_mark_eV": -4.7}, "Sn 5p": {"electrons_per_atom": 3.0, "centre_eV": -2.5, "lower_mark_eV": -5.4, "upper_mark_eV": -1.0}}, "states_at_the_fermi_level_per_eV_per_atom": 0.56, "mean_states_per_eV_per_atom_in_ranges_from_the_fermi_level": {"−1.5 to 0 eV": 0.58, "−0.3 to 0 eV": 0.56, "0 to 0.3 eV": 0.55, "0 to 1.5 eV": 0.5}, "shares_at_the_fermi_level_percent": {"Y 4d": 75, "Sn 5p": 14, "Ga 4p": 7, "the rest": 4}, "states_at_the_fermi_level_per_eV_per_atom_of_its_element": {"Y 4d": 0.84, "Ga 4s": 0.011, "Ga 4p": 0.3, "Sn 5s": 0.006, "Sn 5p": 0.2}}, "structure": {"cell": {"a": 4.207, "b": 4.5, "c": 11.267}, "sites": [["Y", "1a", 0, 0, 0], ["Y", "1b", 0, 0.5, 0.5124], ["Y", "1c", 0.5, 0, 0.2821], ["Y", "1d", 0.5, 0.5, 0.7778], ["Ga", "1a", 0, 0, 0.7314], ["Sn", "1b", 0, 0.5, 0.2375], ["Sn", "1c", 0.5, 0, 0.5649], ["Sn", "1d", 0.5, 0.5, 0.0519]], "relaxed_in": "r²SCAN", "starting_structure": "a guess, made by putting other elements into a structure that a learned potential had relaxed, and scaling its cell"}, "ground_state": {"method": "r²SCAN", "program": "our DFT code", "energy_above_hull_meV_per_atom": 24, "magnetic_order": "none"}, "notes_on_the_results": {"notes": ["Within 1.5 eV of the Fermi level the density of states, per eV and atom and averaged over about 0.1 eV, is highest (0.96) at −1.45 eV. It stays above half of that from −2.68 to −1.18 eV, which reaches beyond those 1.5 eV. Within 1.5 eV of the Fermi level it is lowest (0.34) at −0.85 eV."]}, "run_times": {"this_property": ["Our DFT code, r²SCAN single point with density of states (8 atoms, 288 k-points, 1,440-point k-mesh for the density of states): 54 s on 16 vCPUs (AMD EPYC)."]}}